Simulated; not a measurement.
{"material": "Ia-3d Y₃Al₅O₁₂(110) on Pm-3m KZnF₃(110)", "family": "junctions of semiconductors and insulators", "design": {"substrate": "KZnF3", "film": "Y3Al5O12", "fit": 1}, "method": "One abrupt interface between two stoichiometric slabs in vacuum, at 0 K, with the film strained to the substrate. Indices are on the axes of each space group's standard setting. Each crystal was relaxed beforehand in r²SCAN+rVV10 in VASP. The learned potential PET-MAD ranked its faces and endings, and with D3 chose the arrangement, and but for magnetic metals and some other magnets set the film's thinning and inner displacements and each slab's far face, which DFT holds as they are. r²SCAN+rVV10 in our DFT code (PAW, 480 eV, dipole correction) relaxed up to 6 Å on each side of the interface, and the same atoms of each slab alone, for up to three pairs of endings. The values are those of the pair with the highest work of separation less the cost of its two cuts, which is the potential's less what the bare slabs gain in DFT. That pair's bare film is then compared, by its shape, with a table, made once beforehand, of the substrates that this library's calculations relaxed for the same cut of its face. Here the most like of them lies clearly above the lowest in a cell that tiles this one, of those with no more paired anions. So the film is also started from that lowest slab, strained to fit, and relaxed and run in the same way as the search's. It ends 0.29 J/m² lower, so the work of separation, the film's bare levels and the dipole are that film's. The field that carries the film's band edges to the interface in the joined cell is still fitted with the search's own film. Band edges are those of the unstrained bulk crystals in HSE06, plus any spin–orbit shift, lined up by the atoms' potentials in each slab's middle, and followed to the interface along any field there. The spin–orbit shifts of KZnF₃ and Y₃Al₅O₁₂ are from r²SCAN in VASP.", "check_against_measurements": {"summary": "The valence offsets were compared with published measurements on 103 pairs, whatever face was measured, and the conduction offsets on 40, many of them derived from measured gaps. They were 0.91 and 0.93 eV off (root mean square). Half of the valence offsets were within 0.38 eV, but 19 missed by over 1 eV, and the worst by 3.9 eV. Sorted afterwards, those with a face that is said to be made neutral by a partly filled plane, or with a warning of a field, did no better than predicting no change, and those with a gap of over 6 eV were about 1.2 eV off. The work and the dipole are unchecked. About a fifth of the library was added after this comparison: most of its magnets, ordered alloys and semimetals, every crystal of over 24 atoms, and those with Pr, Nd or a noble gas.", "properties": {"valence offset": {"bar": "missed, with a mean error in a change of 0.92 eV, against a bar of 0.35 and 1.76 for predicting no change", "least_change_taken_as_resolved": "0.95 eV"}, "conduction offset": {"bar": "missed, with a mean error in a change of 0.70 eV, against a bar of 0.35 and 1.42 for predicting no change", "least_change_taken_as_resolved": "0.95 eV"}}}, "warnings": ["Only those faces of Y₃Al₅O₁₂ that have small cells were tried, so it may have one of lower energy.", "Nothing tests how far the two crystals would react in time, or whether this interface could be grown. Other faces, endings or oxygen contents can give very different values."], "caution": "Some of these results are doubtful; see the notes after them.", "substrate": {"formula": "KZnF3", "space_group": "Pm-3m", "lattice_lengths_A": [4.034, 4.034, 4.034], "face": "(110)", "cells_in_the_ending": 1, "outer_planes_before_relaxing": "F, KZnF at 1.4 Å, F₂ at 2.9 Å (the cut goes through a plane of F₂, and leaves it partly filled, with F)", "on_the_relaxed_bare_face": "each element's outermost atom lies at a depth of 0.0 Å for F, 1.0 Å for K and 1.2 Å for Zn", "hse06_gap_eV": 6.38, "r2scan_rvv10_gap_without_spin_orbit_coupling_eV": 4.61, "spin_orbit_coupling_included": true, "bare_ionisation_energy_eV": 9.14, "bare_electron_affinity_eV": 2.76}, "film": {"formula": "Y3Al5O12", "space_group": "Ia-3d", "lattice_lengths_A": [11.98, 11.98, 11.98], "face": "(110)", "cells_in_the_ending": 1, "outer_planes_before_relaxing": "O, YAl at 0.4 Å, O₃ at 1.0 Å, Y₂Al₂O₄ at 1.6 Å (the cut goes through a plane of O₄, and leaves it partly filled, with O)", "on_the_relaxed_bare_face": "each element's outermost atom lies at a depth of 0.0 Å for O, 0.7 Å for Y and 0.7 Å for Al", "note": "The lattice lengths are the unstrained crystal's, and the bare levels the strained film's.", "hse06_gap_eV": 6.25, "r2scan_rvv10_gap_without_spin_orbit_coupling_eV": 5.06, "spin_orbit_coupling_included": true, "bare_ionisation_energy_eV": 7.14, "bare_electron_affinity_eV": 0.9}, "fit": "1 cell of Y₃Al₅O₁₂(110) on 4 of KZnF₃(110), with [1-11] along [1-12], in 92.1 Å² and 340 atoms; the film is strained by −4.8% and −4.8% in the plane and +3.5% along its normal", "values": {"valence_offset_eV": 1.43, "conduction_offset_eV": 1.3, "work_of_separation_J_per_m2": 1.54, "shortest_distance_across_A": 1.73, "interface_dipole_eV": -0.56, "alignment": "staggered (type II), with the lower conduction edge in KZnF₃ and the higher valence edge in Y₃Al₅O₁₂"}, "standard_errors": {}, "definitions": {"valence_offset_eV": "The film's valence edge less the substrate's.", "conduction_offset_eV": "The film's conduction edge less the substrate's.", "work_of_separation_J_per_m2": "The energy to part the interface into two relaxed slabs, with the film still strained.", "shortest_distance_across_A": "The shortest distance between an atom of the substrate and one of the film.", "interface_dipole_eV": "How far joining raises the film's levels against the substrate's, from where a common vacuum level puts them."}, "search": ["the learned potential PET-MAD, with D3's dispersion, relaxed 32 placings, and has a work of separation of 1.95 J/m² for this one, against its own bare slabs", "KZnF₃ ends, before relaxing and in one cell of its face, in F, KZnF at 1.4 Å, F₂ at 2.9 Å (the cut goes through a plane of F₂, and leaves it partly filled, with F)", "Y₃Al₅O₁₂ ends, before relaxing and in one cell of its face, in O, YAl at 0.4 Å, O₃ at 1.0 Å, Y₂Al₂O₄ at 1.6 Å (the cut goes through a plane of O₄, and leaves it partly filled, with O)"], "other_endings": [], "bonding": "shortest distance across 1.73 Å (Al–F, the film's atom first); contacts within 1.17 times their covalent radii and 0.7 Å of both atoms' shortest: Al–F 3.3 per nm² at 1.73–1.79 Å, O–Zn 4.3 per nm² at 1.92–2.11 Å, Y–F 3.3 per nm² at 2.22–2.26 Å, O–K 6.5 per nm² at 2.50–3.06 Å, Al–K 1.1 per nm² at 3.18 Å", "structure": {"cell_A": [[8.069, 5.706, 0.0], [-8.069, 5.706, 0.0], [0.0, 0.0, 56.0]], "symbols": "F K Zn F F F K Zn F F F K Zn F F F K Zn F F F K Zn F F F K Zn F F F K Zn F F F K Zn F F F K Zn F F F K Zn F F F K Zn F F F K Zn F F F K Zn F F F K Zn F F F K Zn F F F K Zn F F F K Zn F F F K Zn F F F K Zn F F F K Zn F F F K Zn F F F K Zn F F F K Zn F F F K Zn F F F K Zn F F F K Zn F F F K Zn F F F K Zn F F O Y Al O O O Y Y Al Al O O O O O O O O Al Al Al Al O O O O O O O O Y Y Al Al O O O O Y Y Al Al O O O O Y Y Al Al O O O O O O O O Al Al Al Al O O O O O O O O Y Y Al Al O O O O Y Y Al Al O O O O Y Y Al Al O O O O O O O O Al Al Al Al O O O O O O O O Y Y Al Al O O O O Y Y Al Al O O O O Y Y Al Al O O O O O O O O Al Al Al Al O O O O O O O O Y Y Al Al O O O O Y Y Al Al O O O O Y Y Al Al O O O O O O O O Al Al Al Al O O O O O O O O Y Y Al Al O O O Y Al O", "substrate_atoms": 140, "positions_from_the_learned_potential_A": [[6.05, 4.29, 6.74], [-4.04, 5.52, 7.81], [-2.02, 8.58, 7.95], [-4.04, 8.27, 7.9], [-2.02, 6.98, 9.15], [-2.02, 9.84, 9.5], [-4.03, 8.52, 10.77], [-2.02, 5.7, 10.74], [-4.03, 5.73, 10.74], [-2.02, 9.98, 12.17], [-2.02, 7.13, 12.17], [-4.03, 5.71, 13.6], [-2.02, 8.56, 13.6], [-4.03, 8.56, 13.6], [-2.02, 7.13, 15.03], [-2.02, 9.98, 15.03], [-4.03, 8.56, 16.45], [-2.02, 5.71, 16.45], [-4.03, 5.71, 16.45], [-2.02, 9.98, 17.88], [-2.02, 7.13, 17.88], [-4.03, 5.71, 19.31], [-2.02, 8.56, 19.31], [-4.03, 8.56, 19.31], [-2.02, 7.13, 20.73], [-2.02, 9.98, 20.73], [3.95, 3.0, 22.2], [-1.94, 5.71, 22.04], [-4.11, 5.78, 21.96], [-1.87, 9.84, 23.41], [-1.9, 6.97, 23.57], [-4.05, 5.52, 24.32], [-2.04, 8.49, 24.8], [-4.04, 7.92, 24.89], [5.02, 4.56, 25.73], [2.02, 4.29, 6.74], [-0.0, 11.22, 7.81], [2.01, 2.87, 7.95], [-0.0, 2.56, 7.9], [-6.05, 6.98, 9.15], [2.01, 4.13, 9.5], [-0.0, 2.81, 10.77], [-6.05, 5.7, 10.74], [0.0, 0.02, 10.74], [2.02, 4.28, 12.17], [2.02, 1.43, 12.17], [0.0, 0.0, 13.6], [2.02, 2.85, 13.6], [0.0, 2.85, 13.6], [2.02, 1.43, 15.03], [2.02, 4.28, 15.03], [0.0, 2.85, 16.45], [-6.05, 5.71, 16.45], [0.0, 0.0, 16.45], [2.02, 4.28, 17.88], [-6.05, 7.13, 17.88], [0.0, 0.0, 19.31], [2.02, 2.85, 19.31], [0.0, 2.85, 19.31], [2.02, 1.43, 20.73], [2.02, 4.28, 20.73], [0.12, 2.88, 22.18], [-6.13, 5.67, 22.08], [-0.02, 0.16, 22.21], [1.93, 4.3, 23.5], [1.37, 1.68, 24.57], [7.79, 5.53, 25.05], [2.25, 2.39, 26.07], [-0.78, 2.68, 26.35], [1.82, 4.41, 26.49], [-6.05, 4.29, 6.74], [-0.0, 5.52, 7.81], [2.01, 8.58, 7.95], [-0.0, 8.27, 7.9], [2.02, 6.98, 9.15], [2.01, 9.84, 9.5], [-0.0, 8.52, 10.77], [2.02, 5.7, 10.74], [0.0, 5.73, 10.74], [2.02, 9.98, 12.17], [2.02, 7.13, 12.17], [0.0, 5.71, 13.6], [2.02, 8.56, 13.6], [0.0, 8.56, 13.6], [2.02, 7.13, 15.03], [2.02, 9.98, 15.03], [0.0, 8.56, 16.45], [2.02, 5.71, 16.45], [0.0, 5.71, 16.45], [2.02, 9.98, 17.88], [2.02, 7.13, 17.88], [0.0, 5.71, 19.31], [2.02, 8.56, 19.31], [0.0, 8.56, 19.31], [2.02, 7.13, 20.73], [2.02, 9.98, 20.73], [0.08, 8.52, 22.14], [2.08, 5.73, 22.24], [0.06, 5.79, 22.11], [-6.18, 4.42, 23.61], [2.05, 7.21, 23.85], [0.14, 5.63, 24.88], [2.01, 8.5, 25.4], [0.04, 8.5, 25.03], [-5.23, 5.58, 26.41], [-2.02, 4.29, 6.74], [4.03, 5.52, 7.81], [-2.02, 2.87, 7.95], [4.03, 8.27, 7.9], [6.05, 6.98, 9.15], [-2.02, 4.13, 9.5], [4.03, 8.52, 10.77], [6.05, 5.7, 10.74], [4.03, 5.73, 10.74], [-2.02, 4.28, 12.17], [-2.02, 1.43, 12.17], [4.03, 5.71, 13.6], [-2.02, 2.85, 13.6], [4.03, 8.56, 13.6], [-2.02, 1.43, 15.03], [-2.02, 4.28, 15.03], [4.03, 8.56, 16.45], [6.05, 5.71, 16.45], [4.03, 5.71, 16.45], [-2.02, 4.28, 17.88], [-2.02, 1.43, 17.88], [4.03, 5.71, 19.31], [-2.02, 2.85, 19.31], [4.03, 8.56, 19.31], [-2.02, 1.43, 20.73], [-2.02, 4.28, 20.73], [4.0, 8.47, 22.14], [6.04, 5.74, 22.18], [4.08, 5.8, 22.15], [-1.88, 4.22, 23.43], [-1.95, 1.51, 23.87], [4.58, 6.81, 26.77], [-2.14, 3.11, 25.0], [-4.09, 3.01, 25.03], [-2.27, 4.88, 26.04], [1.66, 5.44, 49.26], [0.4, 9.57, 48.62], [0.49, 6.53, 48.82], [-1.0, 7.35, 49.26], [3.69, 7.42, 48.24], [5.77, 5.7, 48.31], [3.57, 5.14, 48.12], [-2.33, 2.15, 47.92], [-4.09, 4.69, 47.31], [-2.26, 7.78, 48.0], [-3.93, 8.3, 48.0], [-2.54, 4.59, 48.01], [0.22, 11.2, 47.41], [0.98, 7.67, 47.57], [-5.65, 4.01, 47.65], [-1.29, 9.13, 47.35], [-0.65, 3.4, 46.92], [2.25, 3.89, 46.82], [2.93, 2.26, 46.63], [6.59, 5.16, 46.73], [2.67, 7.96, 46.85], [-1.34, 4.99, 46.59], [-1.95, 6.72, 46.6], [-4.58, 6.14, 46.47], [2.92, 6.34, 46.01], [-1.66, 1.19, 45.97], [5.03, 4.73, 45.84], [-3.8, 3.09, 46.09], [1.33, 1.69, 45.71], [0.17, 5.66, 45.73], [-6.46, 5.16, 45.67], [-0.37, 7.96, 45.6], [1.8, 5.05, 45.64], [-0.31, 2.28, 45.65], [1.77, 8.57, 45.17], [-0.48, 10.24, 45.09], [-2.07, 4.76, 44.93], [3.53, 2.55, 44.92], [4.68, 6.51, 44.53], [-3.33, 6.52, 44.43], [-3.36, 3.69, 44.49], [4.76, 3.69, 44.51], [-4.61, 4.75, 44.0], [-2.07, 8.3, 44.04], [-0.38, 2.82, 43.94], [1.81, 4.55, 43.93], [-0.29, 5.1, 43.44], [1.72, 2.25, 43.46], [-0.34, 10.79, 43.45], [1.73, 8.01, 43.5], [0.13, 7.35, 43.41], [-6.81, 5.72, 43.41], [4.35, 4.72, 43.18], [-2.97, 2.65, 43.18], [6.53, 6.27, 43.06], [2.92, 6.8, 43.06], [-4.66, 6.81, 42.51], [-2.03, 6.26, 42.51], [-1.33, 7.96, 42.34], [2.71, 5.11, 42.34], [-5.36, 5.11, 42.34], [-1.33, 2.26, 42.34], [2.01, 9.11, 42.16], [-0.63, 9.67, 42.16], [-1.12, 3.95, 41.61], [2.5, 3.42, 41.61], [1.07, 5.5, 41.5], [0.31, 1.86, 41.5], [-2.77, 8.56, 41.28], [-3.92, 4.51, 41.28], [5.75, 5.11, 41.23], [3.7, 7.96, 41.23], [-2.32, 5.14, 41.21], [-4.38, 7.93, 41.21], [-2.25, 1.69, 40.76], [3.63, 5.68, 40.76], [-6.12, 5.46, 40.62], [-0.57, 7.61, 40.62], [0.69, 3.68, 40.15], [0.69, 9.39, 40.15], [0.69, 0.84, 40.14], [0.69, 6.52, 40.14], [7.5, 5.46, 39.67], [1.95, 7.61, 39.67], [-4.43, 7.39, 39.53], [-2.26, 5.68, 39.53], [-4.37, 5.1, 39.06], [-2.32, 7.96, 39.06], [3.69, 5.14, 39.08], [-2.32, 2.23, 39.08], [-3.92, 2.85, 39.01], [5.3, 4.51, 39.01], [0.31, 5.5, 38.79], [1.07, 1.87, 38.79], [2.49, 3.95, 38.68], [-1.12, 3.41, 38.68], [-0.63, 9.11, 38.13], [2.0, 9.67, 38.13], [2.71, 7.96, 37.95], [-1.33, 5.11, 37.95], [2.71, 2.26, 37.95], [6.74, 5.11, 37.95], [6.04, 6.81, 37.78], [3.41, 6.26, 37.78], [-5.15, 6.27, 37.23], [-1.54, 6.8, 37.23], [-2.97, 4.72, 37.11], [-3.72, 8.35, 37.11], [1.27, 7.36, 36.89], [-7.96, 5.7, 36.89], [1.72, 5.11, 36.85], [-0.34, 2.25, 36.85], [-6.35, 5.08, 36.83], [-0.34, 7.99, 36.83], [1.78, 2.83, 36.37], [-0.4, 4.54, 36.38], [5.98, 4.75, 36.24], [3.47, 8.31, 36.24], [-3.34, 6.54, 35.76], [4.73, 6.54, 35.76], [4.72, 3.67, 35.76], [-3.34, 3.69, 35.76], [3.46, 4.76, 35.29], [-2.09, 2.61, 35.29], [-0.4, 8.53, 35.15], [-6.29, 4.54, 35.15], [-0.34, 10.82, 34.67], [1.71, 7.96, 34.67], [-0.34, 5.08, 34.7], [1.72, 2.28, 34.7], [0.12, 1.66, 34.63], [1.26, 5.71, 34.63], [-3.72, 4.72, 34.41], [-2.97, 8.36, 34.41], [-1.54, 6.27, 34.29], [-5.15, 6.8, 34.29], [3.41, 6.81, 33.74], [6.04, 6.26, 33.75], [-1.33, 2.26, 33.57], [-5.36, 5.11, 33.57], [2.71, 5.11, 33.57], [-1.33, 7.96, 33.57], [2.01, 3.4, 33.4], [-0.63, 3.96, 33.4], [-1.13, 9.66, 32.87], [2.5, 9.12, 32.87], [-7.01, 5.51, 32.75], [0.33, 7.58, 32.74], [-2.77, 2.87, 32.51], [4.15, 4.49, 32.51], [-2.34, 5.1, 32.5], [-4.37, 7.96, 32.45], [5.74, 5.14, 32.44], [3.7, 7.93, 32.44], [-2.25, 7.38, 32.01], [-4.46, 5.66, 31.99], [1.96, 5.45, 31.87], [-0.56, 1.93, 31.88], [0.67, 9.4, 31.39], [0.71, 3.67, 31.43], [0.77, 6.58, 31.39], [0.67, 0.82, 31.4], [-0.5, 5.48, 30.99], [1.92, 1.9, 30.88], [3.57, 7.38, 30.79], [5.8, 5.71, 30.79], [3.69, 5.14, 30.23], [-2.41, 2.29, 30.15], [-4.39, 5.07, 30.32], [-2.31, 7.94, 30.34], [-3.94, 8.53, 30.26], [-2.71, 4.61, 30.3], [-7.78, 5.52, 30.06], [1.05, 7.58, 29.99], [2.4, 9.67, 29.92], [-1.11, 9.09, 29.93], [-0.64, 3.46, 29.27], [1.96, 3.96, 29.34], [2.7, 2.28, 29.17], [6.71, 5.13, 29.18], [2.79, 8.01, 29.1], [-1.18, 5.17, 29.39], [-2.02, 6.75, 29.07], [-4.72, 6.24, 29.05], [2.75, 6.3, 28.47], [-1.47, 1.11, 28.51], [5.06, 4.71, 28.5], [-3.71, 2.9, 28.53], [1.29, 1.72, 27.87], [-0.07, 5.68, 27.99], [-6.53, 5.1, 28.16], [-0.22, 8.01, 28.07], [1.57, 5.11, 28.08], [-0.34, 2.27, 28.02], [1.81, 8.61, 27.35], [-0.45, 10.2, 27.67], [3.61, 2.59, 27.51], [-3.32, 6.33, 27.34], [4.97, 3.64, 27.19], [-2.01, 8.01, 26.69]], "relaxed_positions_A": [[6.05, 4.29, 6.74], [-4.04, 5.52, 7.81], [-2.02, 8.58, 7.95], [-4.04, 8.27, 7.9], [-2.02, 6.98, 9.15], [-2.02, 9.84, 9.5], [-4.03, 8.52, 10.77], [-2.02, 5.7, 10.74], [-4.03, 5.73, 10.74], [-2.02, 9.98, 12.17], [-2.02, 7.13, 12.17], [-4.03, 5.71, 13.6], [-2.02, 8.56, 13.6], [-4.03, 8.56, 13.6], [-2.02, 7.13, 15.03], [-2.02, 9.98, 15.03], [-4.03, 8.56, 16.45], [-2.02, 5.71, 16.45], [-4.03, 5.71, 16.45], [-2.02, 9.98, 17.88], [-2.02, 7.13, 17.88], [-4.03, 5.71, 19.31], [-2.02, 8.56, 19.31], [-4.03, 8.56, 19.31], [-2.02, 7.13, 20.73], [-2.02, 9.98, 20.73], [3.94, 3.01, 22.23], [-1.95, 5.71, 22.05], [-4.1, 5.77, 21.95], [-1.88, 9.85, 23.39], [-1.9, 6.97, 23.56], [-4.06, 5.54, 24.32], [-2.04, 8.49, 24.8], [-4.05, 7.95, 24.83], [5.06, 4.53, 25.73], [2.02, 4.29, 6.74], [-0.0, 11.22, 7.81], [2.01, 2.87, 7.95], [-0.0, 2.56, 7.9], [-6.05, 6.98, 9.15], [2.01, 4.13, 9.5], [-0.0, 2.81, 10.77], [-6.05, 5.7, 10.74], [0.0, 0.02, 10.74], [2.02, 4.28, 12.17], [2.02, 1.43, 12.17], [0.0, 0.0, 13.6], [2.02, 2.85, 13.6], [0.0, 2.85, 13.6], [2.02, 1.43, 15.03], [2.02, 4.28, 15.03], [0.0, 2.85, 16.45], [-6.05, 5.71, 16.45], [0.0, 0.0, 16.45], [2.02, 4.28, 17.88], [-6.05, 7.13, 17.88], [0.0, 0.0, 19.31], [2.02, 2.85, 19.31], [0.0, 2.85, 19.31], [2.02, 1.43, 20.73], [2.02, 4.28, 20.73], [0.12, 2.88, 22.22], [-6.13, 5.67, 22.09], [-0.01, 0.15, 22.18], [1.91, 4.29, 23.5], [1.41, 1.64, 24.53], [7.79, 5.53, 25.08], [2.27, 2.36, 26.07], [-0.78, 2.66, 26.32], [1.83, 4.39, 26.48], [-6.05, 4.29, 6.74], [-0.0, 5.52, 7.81], [2.01, 8.58, 7.95], [-0.0, 8.27, 7.9], [2.02, 6.98, 9.15], [2.01, 9.84, 9.5], [-0.0, 8.52, 10.77], [2.02, 5.7, 10.74], [0.0, 5.73, 10.74], [2.02, 9.98, 12.17], [2.02, 7.13, 12.17], [0.0, 5.71, 13.6], [2.02, 8.56, 13.6], [0.0, 8.56, 13.6], [2.02, 7.13, 15.03], [2.02, 9.98, 15.03], [0.0, 8.56, 16.45], [2.02, 5.71, 16.45], [0.0, 5.71, 16.45], [2.02, 9.98, 17.88], [2.02, 7.13, 17.88], [0.0, 5.71, 19.31], [2.02, 8.56, 19.31], [0.0, 8.56, 19.31], [2.02, 7.13, 20.73], [2.02, 9.98, 20.73], [0.08, 8.52, 22.17], [2.07, 5.74, 22.27], [0.05, 5.78, 22.09], [-6.17, 4.41, 23.6], [2.04, 7.21, 23.81], [0.12, 5.63, 24.91], [2.0, 8.5, 25.4], [0.04, 8.51, 24.96], [-5.22, 5.59, 26.4], [-2.02, 4.29, 6.74], [4.03, 5.52, 7.81], [-2.02, 2.87, 7.95], [4.03, 8.27, 7.9], [6.05, 6.98, 9.15], [-2.02, 4.13, 9.5], [4.03, 8.52, 10.77], [6.05, 5.7, 10.74], [4.03, 5.73, 10.74], [-2.02, 4.28, 12.17], [-2.02, 1.43, 12.17], [4.03, 5.71, 13.6], [-2.02, 2.85, 13.6], [4.03, 8.56, 13.6], [-2.02, 1.43, 15.03], [-2.02, 4.28, 15.03], [4.03, 8.56, 16.45], [6.05, 5.71, 16.45], [4.03, 5.71, 16.45], [-2.02, 4.28, 17.88], [-2.02, 1.43, 17.88], [4.03, 5.71, 19.31], [-2.02, 2.85, 19.31], [4.03, 8.56, 19.31], [-2.02, 1.43, 20.73], [-2.02, 4.28, 20.73], [3.99, 8.47, 22.17], [6.04, 5.74, 22.2], [4.07, 5.8, 22.12], [-1.89, 4.2, 23.42], [-1.95, 1.49, 23.83], [4.58, 6.79, 26.77], [-2.17, 3.11, 25.0], [-4.11, 2.99, 24.98], [-2.28, 4.86, 26.01], [1.67, 5.44, 49.27], [0.4, 9.56, 48.63], [0.49, 6.53, 48.83], [-0.99, 7.34, 49.27], [3.69, 7.41, 48.25], [5.77, 5.69, 48.32], [3.58, 5.13, 48.13], [-2.33, 2.15, 47.93], [-4.08, 4.68, 47.32], [-2.26, 7.77, 48.01], [-3.92, 8.29, 48.01], [-2.54, 4.58, 48.02], [0.23, 11.19, 47.42], [0.98, 7.66, 47.58], [-5.64, 4.0, 47.66], [-1.28, 9.12, 47.36], [-0.65, 3.39, 46.93], [2.26, 3.88, 46.83], [2.94, 2.26, 46.64], [6.59, 5.15, 46.74], [2.68, 7.95, 46.86], [-1.34, 4.98, 46.6], [-1.95, 6.71, 46.61], [-4.58, 6.13, 46.47], [2.93, 6.34, 46.02], [-1.66, 1.18, 45.98], [5.03, 4.72, 45.85], [-3.79, 3.08, 46.1], [1.33, 1.68, 45.72], [0.17, 5.65, 45.74], [-6.45, 5.15, 45.68], [-0.37, 7.95, 45.61], [1.81, 5.05, 45.65], [-0.31, 2.27, 45.66], [1.77, 8.57, 45.18], [-0.47, 10.23, 45.1], [-2.06, 4.75, 44.94], [3.54, 2.54, 44.93], [4.68, 6.5, 44.54], [-3.33, 6.51, 44.44], [-3.35, 3.68, 44.5], [4.76, 3.68, 44.52], [-4.6, 4.74, 44.01], [-2.07, 8.29, 44.04], [-0.38, 2.81, 43.95], [1.82, 4.54, 43.94], [-0.29, 5.09, 43.45], [1.72, 2.25, 43.47], [-0.34, 10.79, 43.46], [1.73, 8.0, 43.51], [0.13, 7.34, 43.42], [-6.8, 5.72, 43.42], [4.35, 4.71, 43.19], [-2.97, 2.64, 43.18], [6.54, 6.26, 43.07], [2.92, 6.8, 43.07], [-4.66, 6.81, 42.52], [-2.02, 6.25, 42.52], [-1.32, 7.95, 42.35], [2.71, 5.1, 42.35], [-5.36, 5.1, 42.34], [-1.32, 2.25, 42.34], [2.01, 9.1, 42.17], [-0.62, 9.66, 42.17], [-1.11, 3.94, 41.62], [2.5, 3.41, 41.62], [1.07, 5.49, 41.51], [0.32, 1.86, 41.51], [-2.77, 8.55, 41.29], [-3.92, 4.5, 41.28], [5.75, 5.1, 41.24], [3.7, 7.96, 41.24], [-2.31, 5.13, 41.22], [-4.37, 7.93, 41.22], [-2.25, 1.68, 40.77], [3.64, 5.67, 40.77], [-6.12, 5.45, 40.63], [-0.56, 7.6, 40.63], [0.69, 3.68, 40.16], [0.69, 9.38, 40.16], [0.69, 0.84, 40.15], [0.69, 6.51, 40.15], [7.51, 5.45, 39.68], [1.95, 7.6, 39.68], [-4.43, 7.38, 39.54], [-2.25, 5.67, 39.54], [-4.37, 5.1, 39.07], [-2.32, 7.96, 39.07], [3.7, 5.13, 39.09], [-2.31, 2.22, 39.09], [-3.92, 2.84, 39.02], [5.3, 4.5, 39.02], [0.32, 5.49, 38.8], [1.07, 1.86, 38.8], [2.5, 3.94, 38.69], [-1.11, 3.4, 38.69], [-0.62, 9.1, 38.14], [2.01, 9.66, 38.14], [2.71, 7.95, 37.96], [-1.32, 5.1, 37.96], [2.71, 2.25, 37.96], [6.74, 5.1, 37.96], [6.04, 6.81, 37.79], [3.41, 6.25, 37.79], [-5.15, 6.26, 37.24], [-1.54, 6.8, 37.24], [-2.96, 4.71, 37.12], [-3.72, 8.34, 37.12], [1.27, 7.36, 36.9], [-7.95, 5.7, 36.9], [1.72, 5.1, 36.86], [-0.33, 2.24, 36.86], [-6.35, 5.07, 36.84], [-0.34, 7.98, 36.84], [1.78, 2.82, 36.38], [-0.4, 4.53, 36.39], [5.98, 4.75, 36.25], [3.47, 8.31, 36.25], [-3.34, 6.53, 35.77], [4.73, 6.53, 35.77], [4.72, 3.66, 35.77], [-3.34, 3.69, 35.77], [3.47, 4.75, 35.3], [-2.08, 2.6, 35.3], [-0.4, 8.52, 35.16], [-6.28, 4.53, 35.16], [-0.33, 10.81, 34.68], [1.72, 7.95, 34.68], [-0.34, 5.07, 34.71], [1.72, 2.28, 34.71], [0.12, 1.65, 34.64], [1.27, 5.7, 34.64], [-3.72, 4.71, 34.42], [-2.97, 8.35, 34.42], [-1.53, 6.26, 34.3], [-5.15, 6.8, 34.3], [3.41, 6.81, 33.75], [6.05, 6.25, 33.76], [-1.32, 2.25, 33.58], [-5.36, 5.1, 33.58], [2.71, 5.1, 33.58], [-1.32, 7.95, 33.58], [2.01, 3.4, 33.41], [-0.62, 3.95, 33.41], [-1.13, 9.65, 32.86], [2.5, 9.11, 32.86], [-7.01, 5.5, 32.74], [0.33, 7.57, 32.74], [-2.77, 2.86, 32.5], [4.15, 4.49, 32.51], [-2.34, 5.09, 32.51], [-4.36, 7.96, 32.47], [5.75, 5.14, 32.44], [3.71, 7.92, 32.45], [-2.25, 7.37, 32.01], [-4.46, 5.66, 31.99], [1.97, 5.45, 31.87], [-0.56, 1.92, 31.87], [0.67, 9.39, 31.4], [0.72, 3.66, 31.46], [0.78, 6.58, 31.4], [0.67, 0.82, 31.39], [-0.49, 5.46, 30.99], [1.92, 1.9, 30.87], [3.58, 7.38, 30.79], [5.82, 5.7, 30.78], [3.7, 5.14, 30.23], [-2.4, 2.28, 30.15], [-4.39, 5.06, 30.32], [-2.31, 7.94, 30.35], [-3.93, 8.52, 30.25], [-2.72, 4.6, 30.28], [-7.77, 5.52, 30.04], [1.05, 7.56, 29.99], [2.4, 9.66, 29.9], [-1.1, 9.09, 29.92], [-0.63, 3.45, 29.25], [1.97, 3.94, 29.32], [2.71, 2.27, 29.18], [6.71, 5.12, 29.17], [2.79, 8.0, 29.11], [-1.17, 5.15, 29.39], [-2.01, 6.75, 29.08], [-4.73, 6.22, 29.05], [2.74, 6.3, 28.44], [-1.46, 1.09, 28.48], [5.06, 4.7, 28.49], [-3.71, 2.86, 28.51], [1.29, 1.72, 27.83], [-0.07, 5.66, 27.96], [-6.54, 5.09, 28.14], [-0.21, 7.99, 28.08], [1.57, 5.1, 28.07], [-0.34, 2.27, 28.0], [1.8, 8.61, 27.31], [-0.45, 10.17, 27.65], [3.63, 2.56, 27.5], [-3.3, 6.3, 27.37], [5.0, 3.62, 27.2], [-2.0, 7.97, 26.68]], "largest_force_eV_per_A": 0.05}, "notes_on_the_results": {"warnings": ["KZnF₃'s bare levels, and so the dipole, are those of its partly filled plane, and may be far from a real surface's. So may the line-up, where the crystals hardly bond.", "In the slab of Y₃Al₅O₁₂, the elements' potentials have shifted from the bulk's by amounts that differ by 0.49 eV, and their mean places its edges.", "Y₃Al₅O₁₂'s bare levels, and so the dipole, are those of its partly filled plane, and may be far from a real surface's. So may the line-up, where the crystals hardly bond.", "The joined cell has rearranged, moving an atom of K in KZnF₃ by 2.1 Å, and another search could end elsewhere.", "The crystals have begun to react or mix, and the values include that. These atoms have lost at least half of their shortest bonds to their own crystal, and are bonded to the other: 1 F of KZnF₃ (from Zn to Al).", "Alone, the slab of Y₃Al₅O₁₂ has rearranged, moving an atom of O by 2.4 Å. Its bare levels are that slab's, and the work is measured against it.", "The joined cell is the search's own, and wasn't started again from the lower bare film, so it may not be the lowest. A lower one would have a higher work, and could have another line-up and dipole.", "The comparison with measurements had each search's own bare slabs and joined cell, so it doesn't test a work that is found this way."]}, "run_times": ["structure search with the learned potential PET-MAD and D3 (340 atoms): 1,924 s on 16 vCPUs (AMD EPYC).", "r²SCAN+rVV10 potentials and edges of a bulk crystal in our DFT code, 2 runs (5 to 80 atoms): 6 to 13 s each on 16 vCPUs (AMD EPYC).", "HSE06 band edges of a bulk crystal in our DFT code (5 atoms): 7 s on 16 vCPUs (AMD EPYC).", "HSE06 band edges of a bulk crystal in our DFT code (80 atoms): 28 s on 60 vCPUs (AMD EPYC).", "r²SCAN+rVV10 relaxation of a slab in our DFT code, 3 runs (140 to 340 atoms): 97 to 1,034 s each on 16 vCPUs (AMD EPYC).", "r²SCAN+rVV10 single point of a slab in our DFT code, 3 runs (140 to 340 atoms): 45 to 301 s each on 16 vCPUs (AMD EPYC, Intel Xeon).", "r²SCAN+rVV10 relaxation of the film that starts from the table's slab in our DFT code (200 atoms): 598 s on 16 vCPUs (Intel Xeon).", "r²SCAN+rVV10 single point of the film that starts from the table's slab in our DFT code (200 atoms): 158 s on 16 vCPUs (Intel Xeon).", "HSE06 band edges of KZnF₃, at listed points and over the zone, in our DFT code (5 atoms): 7 s on 16 vCPUs (AMD EPYC).", "HSE06 band edges of Y₃Al₅O₁₂, at listed points and over the zone, in our DFT code (80 atoms): 61 s on 16 vCPUs (AMD EPYC)."]}